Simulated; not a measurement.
{"reaction": "HfCpCl3 + Si(NH2)4 → Hf(NHSi(NH2)3)CpCl2 + HCl", "site": "Si(NH2)4 stands for an amino group. The surface is silicon nitride.", "what": "Exchange. It breaks Hf–Cl and H–N, and makes Hf–N and H–Cl.", "abbreviations": {"Cp": "cyclopentadienyl, C5H5"}, "about": "In area-selective deposition, unwanted growth often starts at a few sites or flaws of the surface that should stay bare. This is one first reaction at such a site, of a precursor, a fragment of one, an inhibitor, a co-reactant or a by-product. The second reactant is a small molecule that stands for one site of a surface, and its other groups only cap the bonds that would go on into the solid. It's free in the gas, so it lacks the solid's stiffness, crowding and neighbouring sites, and a cap that bends round and binds can set a value or a trend. Each molecule is taken as a monomer, though some dimerise, as many of Al's do. The entropies and rates are those of two free molecules, so they don't give a chance of sticking to a surface. The reaction was listed by rule, so the same pair may react faster in another way, and its molecules may never have been made. A complex may be held by a cap, and needn't be the lowest. Formulas show which atoms were joined at the start, and no multiple bonds.", "method": {"program": "PySCF 2.15.1, in Gaussian basis sets with density fitting. Elements beyond Kr have scalar-relativistic core potentials, and lighter ones no relativity.", "search": "The learned potential OrbMol-v2 searched each molecule's shapes, conformers and spins. It sought the path from random guesses with the bonds half made, and by drawing the free molecules together, and followed each saddle down on both sides. Isomers of one complex are taken to interconvert freely.", "structures": "The lowest few forms of each molecule and the lowest path's saddles were relaxed in ωB97X-D3(BJ), in def2-TZVP with def2-SVP on C and H. So were that path's intermediates, and the reactants' complex and the deepest one where the potential binds them by over 34 kJ/mol, in one whole spin. That functional also gave the harmonic vibrations (by finite differences), the dipoles, the Mayer bond orders and the Hirshfeld charges, whose free atoms are spherical, spin-restricted Hartree–Fock ones.", "energies": "Single points on those structures in def2-TZVPD, with no counterpoise correction. ωB97M-V is the main method, and each molecule has the spin that is lowest in it. Open shells are unrestricted, and so is a singlet saddle, pair's complex or molecule with a partly filled d shell, where ωB97X-D3(BJ) finds that lower. Those states were tested for stability only in that functional, from which the others start. The d⁰ molecules of Cr, Ru and Os were tested too, unless a doubt says otherwise, but are taken as open shells only where all four functionals prefer that by 8 kJ/mol or more, since exact exchange favours it. Other singlet molecules are restricted and untested. r²SCAN has no exact exchange, and usually puts barriers too low. Spin–orbit coupling is left out, but for the levels of free O, OH and halogen atoms, which are from separate first-order PBE0 runs in our DFT code.", "thermal_terms": "Ideal gases at 1 bar, of rigid rotors with unscaled harmonic vibrations, each in one conformer. The entropy of modes under about 100 cm⁻¹ is damped by Grimme's formula. All the methods share these terms.", "rates": "Transition-state theory from the free reactants over each saddle, with Eckart's tunnelling. That is in series with their meeting, as hard spheres 5 Å across, and with the products' parting, by detailed balance with such a meeting (or for a single product, with its falling apart at kT/h). They're forward rates, in the limit of high pressure, with any complex in a steady state. An error of 10 kJ/mol changes one eightfold at 300 °C. The shared entropies' error can be tenfold too, and isn't in the spread."}, "known_errors": ["Against measurements on small molecules, ωB97M-V missed three of our five marks. Its reaction enthalpies are off by 7 kJ/mol on average (8%) in 27 cases with no transition metal, which passed, and by 20 (24%) in 14 with one, which missed. Its 16 rates of abstraction are off threefold on average, which passed. Its 12 other rates are off twentyfold, and their changes between like cases by 106%, which missed. The worst are its only two of transition metals: Ti(NMe2)4 with NH3 is ten million times too slow, for no known reason, and Fe(CO)4 with H2, which changes spin, 20,000 times too fast. Its 20 activation energies are off by 7 kJ/mol (42%), which missed. In that order CCSD(T), which lacks that Ti case, is off by 6%, 16%, elevenfold, eightfold and 21%. Four more cases have no calculated rate. Nearly all the rates are of silanes and germanes, and none is of Mo, W, Ru, Rh or Ir, nor of an exchange between centres, a silylation, an addition to an oxo or a transfer of O.", "In 47 random cases with a rate, most of them small, a separate search from other random starts gave one over ten times higher in 1 (2%), by 300,000 times, and over ten times lower in 2.", "DFT refines only the potential's lowest saddle for a stage, unless that fails. ", "No site's model was checked against a measurement on a surface. So a small difference between two sites may be chance."], "molecules": {"HfCpCl3": {"spin": "singlet", "reacting_bonds": ["Hf–Cl 2.35 Å, order 1.10"], "charges_e": ["Hf +0.56"], "dipole_D": 4.32, "symmetry_number": 1}, "Si(NH2)4": {"spin": "singlet", "reacting_bonds": ["H–N 1.01 Å, order 0.95"], "dipole_D": 0.01, "symmetry_number": 4}, "Hf(NHSi(NH2)3)CpCl2": {"spin": "singlet", "reacting_bonds": ["Hf–N 2.07 Å, order 1.00"], "charges_e": ["Hf +0.57"], "dipole_D": 4.1, "symmetry_number": 1}, "HCl": {"spin": "singlet", "reacting_bonds": ["H–Cl 1.28 Å, order 0.99"], "dipole_D": 1.26, "symmetry_number": 1}}, "reaction_enthalpy_at_298_K_kJ_mol": {"ωB97M-V": 20.5, "PW6B95-D3(BJ)": 19.0, "PBE0-D3(BJ)": 23.6, "r²SCAN-D4": 28.6, "range": "9.6 kJ/mol, 42% of their mean size", "signs": "agree"}, "of_which_zero_point_kJ_mol": -6.3, "reaction_entropy_at_298_K_J_mol_K": -48.4, "ωB97M-V_reaction_free_energy_at_1_bar_kJ_mol": {"100 °C": 39.0, "200 °C": 44.4, "300 °C": 49.8, "400 °C": 55.2}, "paths": [{"whole_spin": "singlet", "tries": 272, "path": "The lowest found. A lower one may exist.", "stages": [{"saddle_between": "the reactants' complex and the products' complex, by descents in DFT", "imaginary_mode_cm-1": "106i", "enthalpy_over_the_free_reactants_at_298_K_kJ_mol": {"ωB97M-V": -3.6, "PW6B95-D3(BJ)": -6.3, "PBE0-D3(BJ)": -11.2, "r²SCAN-D4": -7.2, "range": "7.6 kJ/mol, of values near zero", "signs": "agree"}, "of_which_zero_point_kJ_mol": -2.5, "entropy_at_298_K_J_mol_K": -206.5, "parting": ["Hf–Cl 3.66 Å, order 0.17", "H–N 1.56 Å, order 0.17"], "forming": ["Hf–N 2.14 Å, order 0.79", "H–Cl 1.39 Å, order 0.74"], "other_bonds_between_the_two": ["Hf–N 2.37 Å, order 0.45"], "charge_on_the_first_reactants_atoms_e": -0.16, "structure_Å": "Hf 0.00 0.00 0.00; C 0.24 1.22 -2.16; H 1.07 0.94 -2.82; C -1.06 0.65 -2.16; H -1.42 -0.15 -2.81; C -1.81 1.27 -1.14; H -2.83 1.03 -0.85; C -0.98 2.24 -0.51; H -1.25 2.87 0.33; C 0.28 2.21 -1.16; H 1.15 2.82 -0.89; Cl 2.21 0.62 0.75; Cl -1.55 0.15 1.85; Cl -2.44 -2.59 -0.88; N 2.88 -2.76 -0.02; H 3.45 -3.36 -0.60; H 3.35 -1.90 0.22; Si 1.19 -2.79 -0.16; N 0.35 -1.72 -1.22; H -1.12 -2.23 -1.13; H 0.53 -1.73 -2.22; N 0.72 -4.40 -0.42; H -0.22 -4.62 -0.74; H 1.14 -5.17 0.08; N 0.55 -1.93 1.26; H 1.18 -1.75 2.03; H -0.32 -2.29 1.64"}], "lowest_complexes_found": [{"what": "the reactants' complex", "enthalpy_over_the_free_reactants_at_298_K_kJ_mol": {"ωB97M-V": -130.7, "PW6B95-D3(BJ)": -133.2, "PBE0-D3(BJ)": -123.0, "r²SCAN-D4": -115.8, "range": "17.4 kJ/mol, 14% of their mean size", "signs": "agree"}, "entropy_at_298_K_J_mol_K": -204.8, "parting": ["Hf–Cl 2.50 Å, order 0.88", "H–N 1.01 Å, order 0.91"], "forming": ["Hf–N 2.37 Å, order 0.43", "H–Cl 2.70 Å, order 0.00"], "other_bonds_between_the_two": ["Hf–N 2.37 Å, order 0.48"], "charge_on_the_first_reactants_atoms_e": -0.35}]}], "rates": {"°C": [100, 200, 300, 400], "log10_rate_constant_cm3_per_molecule_and_s": {"ωB97M-V": [-16.8, -16.9, -16.9, -16.9], "PW6B95-D3(BJ)": [-16.4, -16.6, -16.6, -16.7], "PBE0-D3(BJ)": [-15.9, -16.0, -16.2, -16.3], "r²SCAN-D4": [-16.5, -16.5, -16.5, -16.6], "range": [0.9, 0.9, 0.7, 0.6]}, "ωB97M-V_log10_chance_per_collision": [-7.2, -7.3, -7.4, -7.4], "ωB97M-V_limited_at_300_°C_by": "a saddle", "ωB97M-V_tunnelling_factor_at_the_highest_saddle": [1.0, 1.0, 1.0, 1.0]}, "doubts": ["Some of these results are doubtful; see the notes after them."], "notes_on_the_results": {"doubts": ["The pair has a bound form at -131 kJ/mol in ωB97M-V, far under both the free reactants and the products. Unless only a cap holds that, the molecule may stay on the site instead, or react in another way.", "In the product the new group has bent back and binds the metal again (Hf–N 2.37 Å, order 0.41), which lowers its enthalpy and entropy. A surface may not allow that, unless it's by a neighbouring group of the site itself.", "The highest saddle is also held by another of the model's groups (Hf–N 2.37 Å, order 0.45). Unless that is a neighbouring group of the site itself, a surface may not offer it, so the saddle may lie too low."]}, "run_times": ["search over shapes, conformers and spins, with the learned potential OrbMol-v2, 3 runs (2 to 14 atoms): 10 to 55 s each on 4 vCPUs (AMD EPYC).", "ωB97X-D3(BJ) relaxations and vibrations, and single points in four functionals, in PySCF, 2 runs (13 to 14 atoms): 249 to 1,043 s each on 8 vCPUs (AMD EPYC).", "search over shapes, conformers and spins, with the learned potential OrbMol-v2 (25 atoms): 158 s on 16 vCPUs (AMD EPYC).", "ωB97X-D3(BJ) relaxations and vibrations, and single points in four functionals, in PySCF (25 atoms): 5,188 s on 16 vCPUs (AMD EPYC).", "ωB97X-D3(BJ) relaxations and vibrations, and single points in four functionals, in PySCF (2 atoms): 8 s on 4 vCPUs (AMD EPYC).", "search for a reaction's path, with the learned potential OrbMol-v2, 2 runs (27 atoms): 1,407 to 2,308 s each on 16 vCPUs (AMD EPYC).", "ωB97X-D3(BJ) saddle search and vibrations, and single points in four functionals, in PySCF (27 atoms): 8,815 s on 32 vCPUs (Intel Xeon).", "ωB97X-D3(BJ) relaxation of a complex, its vibrations, and single points in four functionals, in PySCF (27 atoms): 3,824 s on 32 vCPUs (AMD EPYC)."]}